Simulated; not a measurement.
{"capacitor": "A film of polar (Pca2₁) HfO₂ (001), 8 cation planes thick, at the polar bulk's lattice, between RuAl(110) electrodes, polarised upwards, with one O moved from the film's outermost layer into the electrode at the top face", "model": "It's a periodic stack at 0 K, which starts as one domain with abrupt, coherent interfaces, though the search may move their outermost anions. One slab of the electrode joins the film's top to the next image's bottom, which shorts the capacitor. The cell's area is 78.5 Å², each plane has 6 of the film's cations, and the electrodes are strained onto it. Unless a change is named, the film starts stoichiometric, with each face ending in half of a plane of O, one for each outermost cation. Polarisation is counted from the cubic fluorite's, with every O kept between its two planes of cations.", "method": "Plane-wave PAW DFT in VASP 6.6.1 at 520 eV, with 2 irreducible k-points, Gaussian smearing of 0.15 eV and no spin. For each face the learned potential PET-MAD proposed structures, from a basin-hopping search of the registry and the outermost atoms' places, at one orientation of the electrode. Where it found several low ones, they were ranked by three DFT steps each, in a film of 6 cation planes whose middle was held as in the bulk. The whole stack's atoms and its third cell vector were then relaxed in r²SCAN+rVV10, with PET-MAD proposing the steps. Every other method is a single point on that structure. In that relaxed stack PET-MAD tried 18 anions to take and 24 places for the atom. After three DFT steps its best starts had 0.34 eV and 0.00 eV over the one that was relaxed in r²SCAN+rVV10, as a neutral cell. The defect repeats every 79 Å² (1.3×10¹⁴ cm⁻²), with its nearest image 5.2 Å away. A defect can trade electrons with the electrodes, and a charged one is then a sheet of charge, which can cost more than a dilute one would. No atom enters or leaves the cell. Where atoms took each other's sites, the defect is given where it ended. The emptied site is carried with the cation planes beside it. The bands' shifts are those of the electrostatic potential at the cations. A barrier is the distance from the Fermi level to the film's band edge, extrapolated to its outermost cations along the straight line of the electrostatic potential at its middle's atoms, whose slope is the field. In a polar (001) fluorite that line is fitted with a tail from each face, which falls to 31% a plane, so its field is the one that the middle would have without the faces' distortions. r²SCAN+rVV10's edges are those of a crystal that repeats the film's middle, on a Γ-centred mesh and without spin–orbit coupling. A layer's offset is null where it lacks a fifth or more of the bulk's anions. The outermost layer has the O on both sides of the outermost cations.", "known_errors": "Against measurements of which electrode takes more oxygen from Hf₀.₅Zr₀.₅O₂, three of four pairs are in the right order, which just misses our mark. TiN rightly comes before RuO₂, Mo and Pt, but W wrongly comes after Pt, by 0.3 eV (9%). Faces of nearly the same energy can have very different barriers, and the search can miss a lower one. Between HfO₂, Hf₀.₅Zr₀.₅O₂ and ZrO₂ on one electrode, beyond the usual shift between those films, 30% of the barriers differed by over 0.25 eV (14% of their mean), and the worst by 2.5 eV, which can reverse the change on switching. So such a difference may come from the face that was found, and not from the film or electrode.", "numerical_checks": "The relaxation took 5 DFT points, and left a largest force of 0.018 eV/Å. A single point with spin, repeated with a tighter tolerance as it hadn't settled, ended with no moment over 0.05 µB.", "the_film's_bulk": {"lattice": "stress-free", "atoms_in_its_cell": 12, "that_cell's_r²SCAN+rVV10_edges_A": [5.221, 5.012, 5.035], "angles_deg": [90.0, 90.0, 90.0], "gaps_eV": {"r²SCAN+rVV10": 4.95, "PBEsol": 4.36, "LDA": 4.28, "RPBE": 4.54, "TASK": 5.82, "HSE06": 6.12}, "the_polar_phase's_r²SCAN+rVV10_polarisation_across_the_film_uC_per_cm2": 54.8, "its_PBEsol_optical_permittivity": 5.0}, "the_electrodes": {"crystal": "CsCl-type RuAl", "face": "RuAl(110)", "r²SCAN+rVV10_bulk_a_b_c_A": [2.981, 2.981, 2.981], "principal_strains_to_fit_the_film_percent": [3.0, 1.1], "atomic_planes": 5, "atoms_in_its_first_plane": {"Al": 6, "Ru": 6}}, "energy_to_make_it_eV": {"r²SCAN+rVV10": 2.39, "PBEsol": 2.26, "LDA": 2.05, "RPBE": 2.63, "the_methods_agree_in_sign": "yes", "PBEsol_on_a_finer_k-mesh": 2.25}, "without_the_defect": {"outcome": "It stays polar, with 109% of the bulk's polarisation across its middle.", "r²SCAN+rVV10_barriers_at_the_bottom_and_top_eV": {"for_electrons": [1.79, 2.45], "for_holes": [3.21, 2.55]}, "r²SCAN+rVV10_upward_field_MV_per_cm": 3.8}, "r²SCAN+rVV10_surroundings": {"the_emptied_site": {"height_above_the_bottom_cation_plane_A": 17.71, "its_nearest_atoms_before_A": "Hf 1.98; Hf 2.03; Ru 2.26; O 2.69; O 2.73; O 2.76; O 2.79; O 2.79", "and_after_A": "Hf 1.73; O 1.82; Hf 2.16; O 2.44; Ru 2.46; O 2.68; Ru 2.73; O 2.78"}, "the_moved_or_added_atom": {"height_above_the_bottom_cation_plane_A": 21.15, "its_nearest_atoms_A": "Al 1.85; Al 1.87; Ru 2.06; Ru 2.31; Ru 2.32; Al 2.69; Ru 2.93; Al 2.99", "Bader_charge_e": -1.4, "depth_past_the_electrode's_first_plane_of_metal_A": 1.32}, "electrons_that_the_electrode's_own_atoms_gain_at_the_bottom_and_top_by_Bader": [-0.01, -0.52], "cation_planes_from_the_bottom": {"height_A": [0.0, 2.48, 5.0, 7.51, 10.03, 12.53, 15.03, 17.43], "cations'_offset_above_their_layer's_anions_A": [null, 0.29, 0.3, 0.3, 0.31, 0.31, 0.32, null], "that_offset_in_the_bulk_A": [0.29, 0.29, 0.29, 0.29, 0.29, 0.29, 0.29, 0.29], "states_at_the_Fermi_level_per_eV_and_cation": [0.066, 0.0032, 0.00023, 1.9e-05, 3.2e-05, 0.00041, 0.0049, 0.11], "cations'_mean_Bader_charge_e": [2.48, 2.65, 2.65, 2.65, 2.66, 2.66, 2.64, 2.28], "that_offset_without_the_defect_A": [null, 0.3, 0.31, 0.31, 0.32, 0.32, 0.33, null], "the_defect's_shift_of_the_bands_against_the_Fermi_level_eV": [-0.04, -0.07, -0.1, -0.13, -0.18, -0.25, -0.29, -0.23]}}, "r²SCAN+rVV10_structure": {"formula": "O96Hf48Al30Ru30", "cell_A": [[5.221, 0.0, 0.0], [0.0, 15.035, 0.0], [1.325, 6.328, 30.926]], "only_these_atoms_are_printed": "those within 4.5 Å of the defect", "the_emptied_site_x_y_z_A": [4.75, 5.81, 17.71], "atoms_x_y_z_A": "O 4.60 5.96 13.29; Hf 5.11 4.86 15.01; Hf 2.52 7.76 15.08; O 1.01 6.52 15.59; O 3.81 6.18 16.19; O 3.92 3.58 16.28; O 1.27 4.04 16.43; O 1.29 8.95 16.44; O 3.91 8.69 16.46; O 4.78 0.60 17.23; Hf 0.08 7.39 17.24; Hf 0.18 2.52 17.43; Hf 0.13 12.72 17.43; Hf 2.81 4.89 17.51; O 1.81 6.57 18.15; O 1.91 11.93 18.16; Ru 5.15 14.72 19.17; Ru 2.02 1.83 19.63; Ru 3.83 11.83 19.71; Ru 3.81 4.30 19.78; Ru 0.28 6.88 19.80; Al 2.93 6.73 19.83; Al 4.70 9.27 19.94; Al 1.27 11.67 19.95; Al 1.15 4.26 20.02; Al 2.78 14.35 20.04; Al 4.63 1.99 20.10; O 0.33 14.31 21.15; Ru 0.33 10.55 21.92; Al 4.66 5.56 21.93; Al 4.61 12.94 21.96; Ru 2.08 13.03 21.97; Al 1.26 0.66 21.99; Ru 3.81 0.54 21.99; Ru 0.35 3.05 22.05; Al 1.18 11.78 24.04; Al 2.95 14.32 24.05; Ru 3.81 11.81 24.05; Ru 0.35 14.28 24.08; Ru 2.12 1.77 24.08; Al 4.72 1.76 24.09"}, "notes_on_the_results": {"doubts": ["At one face or both, the electrode's atoms moved by a median of up to 0.5 Å against the film, so the energy includes its sliding or rearranging."]}, "run_times": ["r²SCAN+rVV10 relaxation of the film's bulk crystal in VASP (12 atoms): 678 s on 32 vCPUs (AMD EPYC).", "r²SCAN+rVV10, PBEsol, LDA, RPBE, TASK band edges of the film's bulk crystal in VASP (12 atoms): 100 s on 32 vCPUs (AMD EPYC).", "HSE06 band edges of the film's bulk crystal in VASP (12 atoms): 1,671 s on 32 vCPUs (AMD EPYC).", "r²SCAN+rVV10 Berry phases and PBEsol optical permittivity of the film's bulk crystal in VASP (12 atoms): 1,045 s on 32 vCPUs (AMD EPYC).", "r²SCAN+rVV10 relaxation of an electrode's bulk crystal in VASP (2 atoms): 301 s on 16 vCPUs (AMD EPYC).", "search for an interface's structure with the learned potential PET-MAD, 2 runs (132 atoms): 588 to 627 s each on 32 vCPUs (AMD EPYC).", "first relaxation of a capacitor with the learned potential PET-MAD, 8 runs (168 to 204 atoms): 19 to 32 s each on 8 vCPUs (AMD EPYC).", "r²SCAN+rVV10 relaxation of a capacitor in VASP, with steps from PET-MAD, 11 runs (168 to 204 atoms): 1,307 to 4,774 s each on 32 vCPUs (AMD EPYC, Intel Xeon).", "search for a defect's site with the learned potential PET-MAD (204 atoms): 448 s on 32 vCPUs (Intel Xeon).", "r²SCAN+rVV10 single point of a capacitor in VASP, with Bader charges by critic2, 2 runs (204 atoms): 1,371 to 1,470 s each on 32 vCPUs (AMD EPYC).", "PBEsol, LDA, RPBE single points of a capacitor in VASP, 2 runs (204 atoms): 1,698 to 2,220 s each on 32 vCPUs (AMD EPYC, Intel Xeon).", "PBEsol single point of a capacitor in VASP, 2 runs (204 atoms): 1,514 to 1,611 s each on 32 vCPUs (AMD EPYC).", "r²SCAN+rVV10 single point of a capacitor with spin in VASP, 2 runs (204 atoms): 3,175 to 3,586 s each on 32 vCPUs (AMD EPYC).", "tighter r²SCAN+rVV10 single point of a capacitor with spin in VASP, 2 runs (204 atoms): 3,529 to 4,440 s each on 32 vCPUs (AMD EPYC, Intel Xeon).", "TASK single point of a capacitor in VASP (204 atoms): 1,754 s on 32 vCPUs (AMD EPYC).", "r²SCAN+rVV10 band edges and Berry phase of a crystal that repeats the film's middle in VASP (12 atoms): 80 s on 32 vCPUs (AMD EPYC)."]}